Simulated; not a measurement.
{"material": "I4/mcm Cr₅B₃(001) on Cmcm InI(010)", "family": "metals on semiconductors and insulators", "design": {"substrate": "InI", "film": "Cr5B3", "fit": 1}, "method": "One abrupt interface between two stoichiometric slabs in vacuum, at 0 K, with the film strained to the substrate. Indices are on the axes of each space group's standard setting. Each crystal was relaxed beforehand in r²SCAN+rVV10 in VASP. The learned potential PET-MAD ranked its faces and endings, and with D3 chose the arrangement, and but for magnetic metals and some other magnets set the film's thinning and inner displacements and each slab's far face, which DFT holds as they are. r²SCAN+rVV10 in our DFT code (PAW, 480 eV, dipole correction) relaxed up to 6 Å on each side of the interface, and the same atoms of each slab alone, for up to three pairs of endings. The values are those of the pair with the highest work of separation less the cost of its two cuts, which is the potential's less what the bare slabs gain in DFT. Band edges are those of the unstrained bulk crystals in HSE06, plus any spin–orbit shift from r²SCAN in VASP, lined up by the atoms' potentials in each slab's middle, and followed to the interface along any field there.", "check_against_measurements": {"summary": "The barriers were compared with published measurements on 249 pairs, whatever face was measured and with a pair's two barriers related by its measured gap, and were 0.45 eV off for electrons and 0.53 for holes (root mean square), with the largest misses on wide gaps. Their differences between two substrates under one metal beat predicting none, though for electrons only narrowly without the gaps of over 5 eV, but those between two metals on one substrate didn't: they were 0.44 eV off against 0.38, though 70% of those measured at 0.2 eV or more had the right sign. The works were compared with those of 62 pairs, mostly from liquid drops on ceramics or glass and then raised by 28% (the median by which the solid metals' calculated surface energies exceed their liquids' measured surface tensions), and were 0.76 J/m² too high on average, most of all on nitrides, SiC and diamond, and their differences were worse than predicting none (1.04 against 0.54 J/m²). The dipole is unchecked. Where two metals' barriers were calculated to differ by 0.65 eV or more, the measured difference was typically a third of that, so a ranking of metals is the calculation's, and may not hold in real contacts. The 25 electron barriers that were calculated at 0.6 eV or less, with 1.5 eV or more for holes, were 0.5 eV too low on average. About a fifth of the library was added after this comparison: most of its magnets, ordered alloys and semimetals, every crystal of over 24 atoms, and those with Pr, Nd or a noble gas. Eleven electron barriers with those metals, seven of them Cr's, were then 0.77 eV off, or 0.43 without Cr on BN, which was 2.2 eV too low. Three more were stopped unfinished.", "properties": {"electron barrier": {"bar": "missed, with an error in a change of substrate of 0.63 eV, against a bar of 0.40 and 1.31 for predicting no change", "least_change_taken_as_resolved": "0.65 eV"}, "hole barrier": {"bar": "missed, with an error in a change of substrate of 0.80 eV, against a bar of 0.40 and 1.71 for predicting no change", "least_change_taken_as_resolved": "0.8 eV"}}, "failed": {"a barrier's change between two metals on one substrate": "an error of 0.44 eV, against a bar of 0.40 and 0.38 for predicting no change", "work of separation": "an error in a change of 1.04 J/m², against a bar of 0.45 and 0.54 for predicting no change"}}, "known_limit": "Against measurements of liquid metals on crystals with a gap, this method's works of separation did worse than predicting no change. They are those of ideal, clean faces, and can be many times the measured ones, above all on diamond, SiC and nitrides. Our DFT code often warns that a k-mesh, which is shifted off Γ, lacks the crystal's symmetry. For 107 bulk crystals with that warning, the HSE06 gaps were within 0.1 eV of VASP's. Its effect on the slabs is untested.", "warnings": ["Nothing tests how far the two crystals would react in time, or whether this interface could be grown. Other faces, endings or oxygen contents can give very different values."], "caution": "Some of these results are doubtful; see the notes after them.", "substrate": {"formula": "InI", "space_group": "Cmcm", "lattice_lengths_A": [4.852, 12.628, 4.711], "face": "(010)", "cells_in_the_ending": 1, "outer_planes_before_relaxing": "In, I at 0.6 Å", "on_the_relaxed_bare_face": "each element's outermost atom lies at a depth of 0.0 Å for In and 0.6 Å for I", "hse06_gap_eV": 1.42, "r2scan_rvv10_gap_without_spin_orbit_coupling_eV": 1.26, "spin_orbit_coupling_included": true, "bare_ionisation_energy_eV": 4.69, "bare_electron_affinity_eV": 3.28}, "film": {"formula": "Cr5B3", "space_group": "I4/mcm", "lattice_lengths_A": [5.404, 5.404, 9.836], "face": "(001)", "cells_in_the_ending": 1, "outer_planes_before_relaxing": "Cr₄, Cr₂B₄ at 1.4 Å, Cr₄ at 2.9 Å", "on_the_relaxed_bare_face": "each element's outermost atom lies at a depth of 0.0 Å for Cr and 1.3 Å for B", "note": "The lattice lengths are the unstrained crystal's, and the bare levels the strained film's.", "bare_work_function_eV": 4.44}, "fit": "4 cells of Cr₅B₃(001) on 5 of InI(010), with [010] along [10-2], in 114.3 Å² and 272 atoms; the film is strained by +0.4% and −2.5% in the plane and +0.8% along its normal", "values": {"electron_barrier_eV": 0.62, "hole_barrier_eV": 0.79, "work_of_separation_J_per_m2": 1.78, "shortest_distance_across_A": 2.57, "interface_dipole_eV": 0.53}, "standard_errors": {}, "definitions": {"electron_barrier_eV": "The substrate's conduction edge less the Fermi level.", "hole_barrier_eV": "The Fermi level less the substrate's valence edge.", "work_of_separation_J_per_m2": "The energy to part the interface into two relaxed slabs, with the film still strained.", "shortest_distance_across_A": "The shortest distance between an atom of the substrate and one of the film.", "interface_dipole_eV": "How far joining raises the film's levels against the substrate's, from where a common vacuum level puts them."}, "search": ["the learned potential PET-MAD, with D3's dispersion, relaxed 30 placings of 3 pairs of endings, and has a work of separation of 1.79 J/m² for this one", "InI ends, before relaxing and in one cell of its face, in In, I at 0.6 Å", "Cr₅B₃ ends, before relaxing and in one cell of its face, in Cr₄, Cr₂B₄ at 1.4 Å, Cr₄ at 2.9 Å"], "other_endings": ["in the same DFT with Cr₅B₃ ending in B, Cr₄ at 1.0 Å, Cr₂B₄ at 2.5 Å (the cut goes through a plane of B₂, and leaves it partly filled, with B), which ranks 0.49 J/m² behind: electron barrier 0.24 eV, hole barrier 1.18 eV, dipole +1.47 eV and work of separation 1.33 J/m², with a bare work function of 4.99 eV for Cr₅B₃ and Cr–I nearest across (its joined cell's furthest atom, of In, moved 2.62 Å; less sure, for a rearranged joined cell and the start of a reaction or of mixing)", "in the same DFT with Cr₅B₃ ending in B₂, Cr₄ at 1.0 Å, Cr₂B₄ at 2.5 Å, which ranks 0.79 J/m² behind: electron barrier 0.86 eV, hole barrier 0.56 eV, dipole +1.33 eV and work of separation 0.95 J/m², with a bare work function of 5.47 eV for Cr₅B₃ and B–In nearest across (its joined cell's furthest atom, of In, moved 3.73 Å; less sure, for a rearranged joined cell and the start of a reaction or of mixing)"], "bonding": "shortest distance across 2.57 Å (Cr–In, the film's atom first); contacts within 1.17 times their covalent radii and 0.7 Å of both atoms' shortest: Cr–In 13.1 per nm² at 2.57–3.17 Å, Cr–I 14.0 per nm² at 2.59–2.82 Å", "structure": {"cell_A": [[-9.422, 4.852, 0.0], [-4.711, -9.704, 0.0], [0.0, 0.0, 51.2]], "symbols": "In I I In In I I In In I I In In I I In In I I In In I I In In I I In In I I In In I I In In I I In In I I In In I I In In I I In In I I In In I I In In I I In In I I In In I I In In I I In In I I In B B Cr Cr Cr Cr Cr Cr B B B B Cr Cr Cr Cr B B Cr Cr Cr Cr Cr Cr B B B B Cr Cr Cr Cr B B Cr Cr Cr Cr Cr Cr B B B B Cr Cr Cr Cr B B Cr Cr Cr Cr Cr Cr B B B B Cr Cr Cr Cr B B Cr Cr Cr Cr Cr Cr B B B B Cr Cr Cr Cr B B Cr Cr Cr Cr Cr Cr B B B B Cr Cr Cr Cr B B Cr Cr Cr Cr Cr Cr B B B B Cr Cr Cr Cr B B Cr Cr Cr Cr Cr Cr B B B B Cr Cr Cr Cr B B Cr Cr Cr Cr Cr Cr B B B B Cr Cr Cr Cr B B Cr Cr Cr Cr Cr Cr B B B B Cr Cr Cr Cr B B Cr Cr Cr Cr Cr Cr B B B B Cr Cr Cr Cr B B Cr Cr Cr Cr Cr Cr B B B B Cr Cr Cr Cr", "substrate_atoms": 80, "positions_from_the_learned_potential_A": [[-8.24, -0.0, 6.6], [-5.88, -2.42, 7.18], [-8.24, -4.85, 9.81], [-5.9, -2.44, 10.39], [-8.24, -2.43, 12.91], [-5.89, -0.0, 13.49], [-8.24, -2.43, 16.11], [-5.89, -4.85, 16.7], [-8.24, -0.0, 19.22], [-5.89, -2.43, 19.81], [-8.24, -4.85, 22.43], [-5.89, -2.43, 23.02], [-8.21, -2.8, 25.31], [-5.98, 0.3, 26.38], [-8.1, -1.36, 29.01], [-5.21, -2.74, 28.91], [-12.95, -4.85, 6.6], [-5.88, 2.43, 7.18], [-8.24, 0.0, 9.81], [-5.9, 2.42, 10.39], [-8.24, 2.43, 12.91], [-10.6, -4.85, 13.49], [-8.24, 2.43, 16.11], [-5.89, 0.0, 16.7], [-12.96, -4.85, 19.22], [-5.89, 2.43, 19.81], [-8.24, 0.0, 22.43], [-5.89, 2.43, 23.02], [-8.23, 2.36, 25.18], [-10.44, -5.23, 25.89], [-8.76, 3.96, 29.05], [-6.0, 1.65, 29.26], [-3.52, -0.0, 6.6], [-10.59, 2.43, 7.18], [-3.53, -4.85, 9.81], [-1.18, -2.44, 10.39], [-3.53, -2.43, 12.91], [-1.18, -0.0, 13.49], [-3.53, -2.43, 16.11], [-10.6, 0.0, 16.7], [-3.53, -0.0, 19.22], [-10.6, 2.43, 19.81], [-3.53, -4.85, 22.43], [-1.18, -2.43, 23.02], [-3.98, -2.36, 25.98], [-0.89, -0.06, 25.87], [-3.11, -0.51, 29.07], [-10.14, 0.9, 29.19], [-8.24, -4.85, 6.6], [-5.88, -7.27, 7.18], [-3.53, 0.0, 9.81], [-5.9, -7.29, 10.39], [-8.24, -7.28, 12.91], [-5.89, -4.85, 13.49], [-8.24, -7.28, 16.11], [-1.18, 0.0, 16.7], [-8.24, -4.85, 19.22], [-5.89, -7.28, 19.81], [-3.53, 0.0, 22.43], [-5.89, -7.28, 23.02], [-7.79, -7.48, 25.96], [-5.83, -4.94, 25.99], [-8.65, -5.02, 29.07], [-6.61, -7.33, 28.93], [-3.52, -4.85, 6.6], [-10.59, -2.42, 7.18], [-12.95, -4.85, 9.81], [-10.61, -2.44, 10.39], [-12.96, -2.43, 12.91], [-10.6, -0.0, 13.49], [-3.53, -7.28, 16.11], [-10.6, -4.85, 16.7], [-3.53, -4.85, 19.22], [-10.6, -2.43, 19.81], [-12.96, -4.85, 22.43], [-10.6, -2.43, 23.02], [-12.48, -2.76, 25.87], [-10.59, 0.22, 26.34], [-3.74, -5.58, 29.43], [-11.36, -3.31, 28.82], [-1.33, -0.74, 44.6], [-7.22, -6.81, 44.6], [-2.92, -1.87, 43.98], [-9.66, 2.46, 43.99], [-13.86, -4.47, 43.98], [-2.42, 0.91, 43.99], [-7.22, -6.81, 42.42], [-1.33, -0.74, 42.42], [-8.67, 3.74, 42.55], [-3.41, -0.37, 42.55], [-5.69, -8.3, 42.55], [-1.68, -2.88, 42.55], [-13.88, -4.41, 41.06], [-2.48, 0.89, 41.05], [-2.91, -1.92, 41.06], [-9.6, 2.48, 41.05], [-7.22, -6.81, 40.03], [-1.33, -0.74, 40.03], [-8.79, 4.14, 39.0], [-6.07, -8.43, 39.01], [-3.28, -0.78, 39.0], [-10.72, 2.1, 39.01], [-1.33, -0.74, 37.55], [-7.22, -6.81, 37.55], [-2.78, -2.31, 37.55], [-4.58, -8.88, 37.55], [-9.23, 2.61, 37.55], [-2.84, 0.76, 37.55], [-3.28, -0.78, 36.1], [-10.72, 2.1, 36.09], [-8.8, 4.15, 36.1], [-6.07, -8.44, 36.09], [-1.33, -0.74, 35.07], [-7.23, -6.81, 35.09], [-2.91, -1.91, 34.06], [-9.59, 2.47, 34.05], [-13.88, -4.42, 34.06], [-2.49, 0.89, 34.06], [-9.58, 0.47, 32.54], [-1.32, -0.74, 32.59], [-8.66, 3.75, 32.58], [-3.41, -0.38, 32.6], [-5.68, -8.3, 32.62], [-1.68, -2.89, 32.59], [-13.84, -4.38, 31.22], [-2.41, 0.84, 31.21], [-2.95, -1.95, 31.22], [-9.65, 2.56, 31.18], [-6.04, 1.69, 44.6], [-11.93, -4.38, 44.6], [-7.63, 0.56, 43.98], [-4.94, 0.04, 43.99], [-9.15, -6.89, 43.98], [-7.13, 3.33, 43.99], [-11.93, -4.38, 42.42], [-6.04, 1.69, 42.42], [-3.96, 1.31, 42.55], [-8.12, 2.06, 42.55], [-10.4, -5.88, 42.55], [-6.39, -0.46, 42.55], [-9.17, -6.84, 41.06], [-7.19, 3.32, 41.05], [-7.62, 0.5, 41.06], [-4.89, 0.05, 41.05], [-11.93, -4.38, 40.03], [-6.04, 1.68, 40.03], [-4.08, 1.72, 39.0], [-10.78, -6.01, 39.01], [-7.99, 1.65, 39.0], [-6.01, -0.32, 39.01], [-6.04, 1.69, 37.55], [-11.93, -4.38, 37.55], [-7.49, 0.12, 37.55], [-9.29, -6.45, 37.55], [-4.52, 0.19, 37.55], [-7.56, 3.18, 37.55], [-7.99, 1.65, 36.1], [-6.01, -0.32, 36.09], [-4.08, 1.72, 36.1], [-10.78, -6.01, 36.09], [-6.04, 1.68, 35.09], [-11.92, -4.4, 35.08], [-7.61, 0.52, 34.01], [-4.91, 0.07, 34.03], [-9.18, -6.86, 34.02], [-7.17, 3.3, 34.03], [-4.87, -1.96, 32.58], [-6.04, 1.68, 32.46], [-3.96, 1.31, 32.52], [-8.12, 2.05, 32.51], [-10.38, -5.88, 32.53], [-6.4, -0.45, 32.52], [-9.09, -6.82, 31.1], [-7.17, 3.36, 31.13], [-7.68, 0.47, 31.09], [-4.86, -0.0, 31.12], [-3.68, -5.59, 44.6], [-4.86, -1.95, 44.6], [-5.28, -6.72, 43.98], [-12.01, -2.39, 43.99], [-11.51, 0.39, 43.98], [-4.78, -3.95, 43.99], [-4.86, -1.95, 42.42], [-3.68, -5.59, 42.42], [-11.02, -1.11, 42.55], [-5.77, -5.22, 42.55], [-3.33, -3.45, 42.55], [-4.04, -7.74, 42.55], [-11.53, 0.44, 41.06], [-4.83, -3.96, 41.05], [-5.26, -6.77, 41.06], [-11.96, -2.37, 41.05], [-4.86, -1.95, 40.03], [-3.68, -5.59, 40.03], [-11.15, -0.71, 39.0], [-3.71, -3.58, 39.01], [-5.64, -5.63, 39.0], [-13.08, -2.75, 39.01], [-3.68, -5.59, 37.55], [-4.86, -1.95, 37.55], [-5.14, -7.16, 37.55], [-2.23, -4.03, 37.55], [-11.59, -2.24, 37.55], [-5.2, -4.1, 37.55], [-5.64, -5.63, 36.1], [-13.08, -2.75, 36.09], [-11.15, -0.71, 36.1], [-3.71, -3.58, 36.09], [-3.68, -5.59, 35.1], [-4.87, -1.94, 35.08], [-5.28, -6.78, 34.08], [-11.95, -2.38, 34.09], [-11.51, 0.45, 34.08], [-4.84, -3.95, 34.09], [-11.93, -4.37, 32.59], [-3.69, -5.6, 32.77], [-11.03, -1.1, 32.63], [-5.76, -5.24, 32.63], [-3.35, -3.46, 32.64], [-4.03, -7.72, 32.63], [-2.19, -4.47, 31.25], [-4.81, -4.03, 31.24], [-5.25, -6.75, 31.22], [-12.01, -2.3, 31.24], [-8.39, -3.17, 44.6], [-9.57, 0.47, 44.6], [-9.99, -4.29, 43.98], [-7.3, -4.81, 43.99], [-6.8, -2.04, 43.98], [-9.49, -1.52, 43.99], [-9.57, 0.47, 42.42], [-8.4, -3.17, 42.42], [-6.31, -3.54, 42.55], [-10.48, -2.8, 42.55], [-8.04, -1.02, 42.55], [-8.75, -5.31, 42.55], [-6.82, -1.99, 41.06], [-9.54, -1.54, 41.05], [-9.97, -4.35, 41.06], [-7.25, -4.8, 41.05], [-9.57, 0.47, 40.03], [-8.39, -3.17, 40.03], [-6.44, -3.13, 39.0], [-8.43, -1.16, 39.01], [-10.35, -3.2, 39.0], [-8.36, -5.18, 39.01], [-8.39, -3.17, 37.55], [-9.57, 0.47, 37.55], [-9.85, -4.74, 37.55], [-6.94, -1.6, 37.55], [-6.88, -4.66, 37.55], [-9.91, -1.67, 37.55], [-10.35, -3.2, 36.1], [-8.37, -5.18, 36.09], [-6.44, -3.13, 36.1], [-8.43, -1.16, 36.09], [-8.39, -3.17, 35.08], [-9.56, 0.47, 35.09], [-9.97, -4.35, 34.04], [-7.27, -4.8, 34.06], [-6.82, -1.98, 34.04], [-9.53, -1.53, 34.06], [-7.22, -6.81, 32.58], [-8.4, -3.17, 32.54], [-6.31, -3.54, 32.62], [-10.48, -2.79, 32.61], [-8.05, -1.03, 32.56], [-8.74, -5.31, 32.57], [-6.79, -2.04, 31.19], [-9.58, -1.54, 31.18], [-10.01, -4.29, 31.19], [-7.21, -4.79, 31.2]], "relaxed_positions_A": [[-8.24, -0.0, 6.6], [-5.88, -2.42, 7.18], [-8.24, -4.85, 9.81], [-5.9, -2.44, 10.39], [-8.24, -2.43, 12.91], [-5.89, 0.0, 13.49], [-8.24, -2.43, 16.11], [-5.89, -4.85, 16.7], [-8.24, 0.0, 19.22], [-5.89, -2.43, 19.81], [-8.24, -4.85, 22.43], [-5.89, -2.43, 23.02], [-8.23, -2.84, 25.3], [-6.01, 0.41, 26.43], [-8.09, -1.37, 29.01], [-5.23, -2.75, 28.95], [-12.95, -4.85, 6.6], [-5.88, 2.43, 7.18], [-8.24, 0.0, 9.81], [-5.9, 2.42, 10.39], [-8.24, 2.43, 12.91], [-10.6, -4.85, 13.49], [-8.24, 2.43, 16.11], [-5.89, 0.0, 16.7], [-12.96, -4.85, 19.22], [-5.89, 2.43, 19.81], [-8.24, 0.0, 22.43], [-5.89, 2.43, 23.02], [-8.25, 2.43, 25.15], [-10.48, -5.15, 25.83], [-8.72, 3.88, 29.03], [-6.03, 1.63, 29.33], [-3.52, -0.0, 6.6], [-10.59, 2.43, 7.18], [-3.53, -4.85, 9.81], [-1.18, -2.44, 10.39], [-3.53, -2.43, 12.91], [-1.18, 0.0, 13.49], [-3.53, -2.43, 16.11], [-10.6, 0.0, 16.7], [-3.53, 0.0, 19.22], [-10.6, 2.43, 19.81], [-3.53, -4.85, 22.43], [-1.18, -2.43, 23.02], [-4.05, -2.29, 26.04], [-0.91, -0.05, 25.84], [-3.19, -0.47, 29.08], [-10.11, 0.88, 29.24], [-8.24, -4.85, 6.6], [-5.88, -7.27, 7.18], [-3.53, 0.0, 9.81], [-5.9, -7.29, 10.39], [-8.24, -7.28, 12.91], [-5.89, -4.85, 13.49], [-8.24, -7.28, 16.11], [-1.18, 0.0, 16.7], [-8.24, -4.85, 19.22], [-5.89, -7.28, 19.81], [-3.53, 0.0, 22.43], [-5.89, -7.28, 23.02], [-7.79, -7.47, 26.03], [-5.88, -4.91, 25.94], [-8.66, -5.15, 29.06], [-6.45, -7.41, 28.93], [-3.52, -4.85, 6.6], [-10.59, -2.42, 7.18], [-12.95, -4.85, 9.81], [-10.61, -2.44, 10.39], [-12.96, -2.43, 12.91], [-10.6, 0.0, 13.49], [-3.53, -7.28, 16.11], [-10.6, -4.85, 16.7], [-3.53, -4.85, 19.22], [-10.6, -2.43, 19.81], [-12.96, -4.85, 22.43], [-10.6, -2.43, 23.02], [-12.54, -2.7, 26.02], [-10.58, 0.36, 26.43], [-3.72, -5.56, 29.38], [-11.31, -3.32, 28.9], [-1.33, -0.75, 44.62], [-7.22, -6.82, 44.62], [-2.93, -1.88, 44.0], [-9.66, 2.45, 44.01], [-13.87, -4.48, 44.0], [-2.43, 0.89, 44.01], [-7.22, -6.82, 42.44], [-1.33, -0.75, 42.44], [-8.67, 3.73, 42.57], [-3.42, -0.38, 42.57], [-5.69, -8.32, 42.57], [-1.68, -2.9, 42.57], [-13.89, -4.43, 41.08], [-2.48, 0.88, 41.07], [-2.91, -1.94, 41.08], [-9.61, 2.47, 41.07], [-7.22, -6.82, 40.05], [-1.33, -0.75, 40.05], [-8.8, 4.13, 39.02], [-6.07, -8.45, 39.03], [-3.29, -0.79, 39.02], [-10.72, 2.09, 39.03], [-1.33, -0.75, 37.57], [-7.22, -6.82, 37.57], [-2.79, -2.32, 37.57], [-4.59, -8.89, 37.57], [-9.24, 2.6, 37.57], [-2.85, 0.74, 37.57], [-3.29, -0.79, 36.12], [-10.72, 2.09, 36.11], [-8.8, 4.13, 36.12], [-6.07, -8.45, 36.11], [-1.33, -0.76, 35.08], [-7.23, -6.82, 35.08], [-2.91, -1.95, 34.08], [-9.6, 2.47, 34.06], [-13.89, -4.42, 34.08], [-2.49, 0.88, 34.08], [-9.58, 0.45, 32.55], [-1.33, -0.75, 32.59], [-8.66, 3.73, 32.62], [-3.42, -0.39, 32.63], [-5.68, -8.31, 32.59], [-1.69, -2.9, 32.57], [-13.83, -4.47, 31.25], [-2.42, 0.83, 31.24], [-2.97, -1.89, 31.25], [-9.65, 2.54, 31.2], [-6.04, 1.67, 44.62], [-11.93, -4.39, 44.62], [-7.64, 0.54, 44.0], [-4.95, 0.02, 44.01], [-9.16, -6.91, 44.0], [-7.14, 3.32, 44.01], [-11.93, -4.39, 42.44], [-6.04, 1.67, 42.44], [-3.96, 1.3, 42.57], [-8.13, 2.04, 42.57], [-10.4, -5.89, 42.57], [-6.39, -0.47, 42.57], [-9.18, -6.85, 41.08], [-7.19, 3.3, 41.07], [-7.62, 0.49, 41.08], [-4.9, 0.04, 41.07], [-11.93, -4.39, 40.05], [-6.04, 1.67, 40.05], [-4.09, 1.7, 39.02], [-10.78, -6.02, 39.03], [-8.0, 1.64, 39.02], [-6.01, -0.34, 39.03], [-6.04, 1.67, 37.57], [-11.93, -4.39, 37.57], [-7.5, 0.1, 37.57], [-9.3, -6.46, 37.57], [-4.53, 0.17, 37.57], [-7.56, 3.17, 37.57], [-8.0, 1.64, 36.12], [-6.01, -0.34, 36.11], [-4.09, 1.71, 36.12], [-10.79, -6.02, 36.11], [-6.04, 1.67, 35.08], [-11.93, -4.41, 35.08], [-7.62, 0.5, 34.03], [-4.91, 0.05, 34.05], [-9.18, -6.87, 34.04], [-7.17, 3.29, 34.05], [-4.86, -1.97, 32.58], [-6.04, 1.67, 32.46], [-3.96, 1.31, 32.54], [-8.13, 2.03, 32.52], [-10.4, -5.9, 32.54], [-6.4, -0.47, 32.53], [-9.12, -6.83, 31.16], [-7.19, 3.32, 31.16], [-7.68, 0.46, 31.12], [-4.87, 0.01, 31.16], [-3.69, -5.61, 44.62], [-4.86, -1.97, 44.62], [-5.28, -6.73, 44.0], [-12.02, -2.4, 44.01], [-11.51, 0.37, 44.0], [-4.78, -3.96, 44.01], [-4.87, -1.97, 42.44], [-3.69, -5.61, 42.44], [-11.03, -1.13, 42.57], [-5.77, -5.24, 42.57], [-3.34, -3.46, 42.57], [-4.04, -7.75, 42.57], [-11.53, 0.43, 41.08], [-4.84, -3.98, 41.07], [-5.27, -6.79, 41.08], [-11.96, -2.38, 41.07], [-4.87, -1.97, 40.05], [-3.69, -5.61, 40.05], [-11.15, -0.72, 39.02], [-3.72, -3.6, 39.03], [-5.64, -5.64, 39.02], [-13.08, -2.76, 39.03], [-3.69, -5.61, 37.57], [-4.87, -1.97, 37.57], [-5.14, -7.17, 37.57], [-2.23, -4.04, 37.57], [-11.59, -2.25, 37.57], [-5.2, -4.11, 37.57], [-5.64, -5.64, 36.12], [-13.08, -2.76, 36.11], [-11.16, -0.72, 36.12], [-3.72, -3.6, 36.11], [-3.69, -5.61, 35.09], [-4.87, -1.96, 35.08], [-5.28, -6.81, 34.09], [-11.95, -2.4, 34.1], [-11.52, 0.45, 34.09], [-4.85, -3.96, 34.09], [-11.94, -4.39, 32.58], [-3.69, -5.61, 32.77], [-11.03, -1.12, 32.62], [-5.77, -5.25, 32.62], [-3.34, -3.46, 32.61], [-4.04, -7.75, 32.62], [-2.18, -4.51, 31.26], [-4.78, -4.05, 31.25], [-5.22, -6.72, 31.25], [-12.05, -2.31, 31.26], [-8.4, -3.18, 44.62], [-9.58, 0.46, 44.62], [-9.99, -4.31, 44.0], [-7.3, -4.83, 44.01], [-6.8, -2.05, 44.0], [-9.49, -1.53, 44.01], [-9.58, 0.46, 42.44], [-8.4, -3.18, 42.44], [-6.32, -3.55, 42.57], [-10.48, -2.81, 42.57], [-8.05, -1.04, 42.57], [-8.75, -5.32, 42.57], [-6.82, -2.0, 41.08], [-9.55, -1.55, 41.07], [-9.98, -4.36, 41.08], [-7.25, -4.81, 41.07], [-9.58, 0.46, 40.05], [-8.4, -3.18, 40.05], [-6.44, -3.15, 39.02], [-8.43, -1.17, 39.03], [-10.35, -3.21, 39.02], [-8.37, -5.19, 39.03], [-8.4, -3.18, 37.57], [-9.58, 0.46, 37.57], [-9.85, -4.75, 37.57], [-6.94, -1.61, 37.57], [-6.88, -4.68, 37.57], [-9.92, -1.68, 37.57], [-10.35, -3.22, 36.12], [-8.37, -5.19, 36.11], [-6.44, -3.15, 36.12], [-8.43, -1.17, 36.11], [-8.4, -3.18, 35.08], [-9.56, 0.46, 35.08], [-9.98, -4.38, 34.07], [-7.26, -4.81, 34.08], [-6.82, -1.98, 34.07], [-9.54, -1.56, 34.08], [-7.21, -6.82, 32.56], [-8.4, -3.18, 32.55], [-6.31, -3.55, 32.59], [-10.49, -2.81, 32.58], [-8.05, -1.04, 32.6], [-8.75, -5.33, 32.61], [-6.82, -2.05, 31.23], [-9.52, -1.53, 31.22], [-9.99, -4.32, 31.22], [-7.29, -4.83, 31.23]], "largest_force_eV_per_A": 0.074}, "notes_on_the_results": {"warnings": ["The joined cell has rearranged, moving an atom of In in InI by 2.4 Å, and another search could end elsewhere."]}, "run_times": ["structure search with the learned potential PET-MAD and D3 (272 atoms): 948 s on 16 vCPUs (AMD EPYC).", "r²SCAN+rVV10 potentials and edges of a bulk crystal in our DFT code (4 atoms): 4 s on 16 vCPUs (AMD EPYC).", "HSE06 band edges of a bulk crystal in our DFT code (4 atoms): 8 s on 16 vCPUs (AMD EPYC).", "r²SCAN+rVV10 relaxation of a slab in our DFT code, 7 runs (80 to 272 atoms): 32 to 2,997 s each on 16 vCPUs (AMD EPYC).", "r²SCAN+rVV10 single point of a slab in our DFT code, 3 runs (272 atoms): 785 to 858 s each on 60 vCPUs (AMD EPYC, Intel Xeon).", "r²SCAN+rVV10 single point of a slab in our DFT code, 4 runs (80 to 192 atoms): 85 to 621 s each on 16 vCPUs (AMD EPYC)."]}